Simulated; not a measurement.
{"property": "segregation of a dopant, solute or vacancy to a planar fault", "host": "RuAl", "host_structure": "B2", "fault": "top of the slip by [0 0 1] on (1 1 0)", "guest": "Ga on a site of Ru", "series": ["Guests on sites of Ru at the top of the slip by [0 0 1] on (1 1 0) in B2 RuAl"], "definition": "A segregation energy is that of the cell with the guest at a site, less that with it at the reference, 9.5 Å from the fault's middle. A negative one means that the fault binds the guest. The crystal has slipped by 0.50 of the vector, where its energy is highest, so a negative one lowers the barrier to slip.", "method": "r²SCAN, with plane waves and PAW, in a fixed periodic cell of 120 sites, in which the faults lie 21 Å apart and the guest 8.4 Å from its images. The learned potential PET-MAD, which knows no charge, relaxed 15 starts, with the guest or its neighbours pushed off each site. r²SCAN relaxed every atom, from each ideal site, keeping each start's symmetry, with each atomic plane's centre held sideways. The plane waves faded out smoothly about a cutoff of 450 eV, with Gaussian smearing of 0.2 eV, and energies are taken to zero width. It was relaxed on 3×3×1 k-points, and its energy is on 9×8×3. The DFT code's search for lower electronic states ran on each final structure, on the coarser mesh, and included magnetic ones. PBEsol and RPBE repeated the main sites as single points on r²SCAN's structures, at 360 and 360 eV. The structures were scaled by 0.998 for PBEsol and 1.013 for RPBE, which brings the pure host to that functional's own volume. There is no spin–orbit coupling, and no vibration or temperature. Neighbours are listed out to 3.15 Å, or to 1.22 times the nearest one's distance if that is more.", "known_errors": "These segregation energies haven't been checked against measurements. Wider or longer cells, or denser k-meshes, moved the energies of ten substitutional solutes in nonmagnetic elemental metals by 0.005 eV (5%) on average, and at most by 0.02. Larger cells weren't tried in compounds. A search with three times the starts and no symmetry changed one of 13 cases drawn at random, none of them an interstitial, by over 0.01 eV. That was Ni in TiN, by 0.06, which can leave its site in several directions. A metal's expansion is an estimate, corrected by the finer mesh's stress and a guessed stiffness, and can differ by 0.05 Å from its relaxed structure's.", "doubts": ["Some of these results are doubtful; see the notes after them."], "segregation_energy_on_the_site_nearest_the_fault's_middle_eV": {"r2SCAN": 0.361, "PBEsol": 0.069, "RPBE": 0.109}, "agreement": "The methods agree on the sign. They span 0.292, or 163% of their mean size.", "lowest_site_near_the_fault": {"height_ang": -5.26, "segregation_energy_eV": {"r2SCAN": -0.008, "PBEsol": 0.002, "RPBE": 0.003}}, "sites": [{"height_ang": -0.91, "segregation_energy_eV": {"r2SCAN": 0.361, "PBEsol": 0.069, "RPBE": 0.109}, "r2SCAN": {"without_the_guest": {"neighbours_ang": "1 Al at 2.441, 4 Al at 2.602, 2 Al at 2.675, 2 Ru at 2.983, 2 Ru at 3.102", "bader_charge_e": -1.7, "moment_muB": 0.39}, "neighbours_ang": "2 Al at 2.637, 1 Al at 2.643, 2 Al at 2.692, 2 Al at 2.698, 1 Ru at 2.855, 1 Ru at 2.867, 2 Ru at 2.876", "move_off_the_site_ang": 0.23, "bader_charge_e": -0.45, "moment_muB": -0.0, "segregation_on_the_coarser_mesh_eV": 0.427}}, {"height_ang": -3.19, "segregation_energy_eV": {"r2SCAN": 0.525, "PBEsol": 0.366, "RPBE": 0.385}, "r2SCAN": {"without_the_guest": {"neighbours_ang": "2 Al at 2.470, 6 Al at 2.583, 2 Ru at 2.954, 2 Ru at 2.983, 2 Ru at 3.102", "bader_charge_e": -2.39, "moment_muB": 0.03}, "neighbours_ang": "1 Al at 2.628, 1 Al at 2.637, 1 Al at 2.654, 1 Al at 2.660, 2 Al at 2.692, 2 Al at 2.701, 2 Ru at 2.740, 1 Ru at 2.903, 1 Ru at 2.914, 2 Ru at 3.202", "move_off_the_site_ang": 0.17, "bader_charge_e": -0.55, "moment_muB": -0.0, "segregation_on_the_coarser_mesh_eV": 0.531}}, {"height_ang": -5.26, "segregation_energy_eV": {"r2SCAN": -0.008, "PBEsol": 0.002, "RPBE": 0.003}, "r2SCAN": {"without_the_guest": {"neighbours_ang": "6 Al at 2.585, 2 Al at 2.595, 2 Ru at 2.954, 2 Ru at 2.983, 2 Ru at 3.007", "bader_charge_e": -2.11, "moment_muB": -0.01}, "neighbours_ang": "2 Al at 2.716, 3 Al at 2.722, 1 Al at 2.730, 2 Al at 2.745, 2 Ru at 2.832, 1 Ru at 2.884, 1 Ru at 2.892, 2 Ru at 2.943", "move_off_the_site_ang": 0.03, "bader_charge_e": -0.45, "moment_muB": -0.0, "segregation_on_the_coarser_mesh_eV": -0.022}}, {"height_ang": -7.4, "segregation_energy_eV": {"r2SCAN": -0.02}, "r2SCAN": {"without_the_guest": {"neighbours_ang": "4 Al at 2.580, 4 Al at 2.584, 2 Ru at 2.969, 2 Ru at 2.983, 2 Ru at 3.007", "bader_charge_e": -2.14, "moment_muB": -0.01}, "neighbours_ang": "2 Al at 2.706, 4 Al at 2.714, 2 Al at 2.722, 2 Ru at 2.869, 2 Ru at 2.886, 2 Ru at 2.935", "move_off_the_site_ang": 0.02, "bader_charge_e": -0.51, "moment_muB": 0.0, "segregation_on_the_coarser_mesh_eV": -0.074}}, {"height_ang": -9.49, "role": "the reference", "stands_at_eV": 0.0, "r2SCAN": {"without_the_guest": {"neighbours_ang": "6 Al at 2.583, 2 Al at 2.592, 2 Ru at 2.969, 2 Ru at 2.983, 2 Ru at 2.992", "bader_charge_e": -2.1, "moment_muB": 0.01}, "neighbours_ang": "4 Al at 2.710, 2 Al at 2.718, 2 Al at 2.723, 2 Ru at 2.871, 1 Ru at 2.883, 1 Ru at 2.896, 2 Ru at 2.919", "move_off_the_site_ang": 0.01, "bader_charge_e": -0.48, "moment_muB": 0.0}}], "clean_fault_r2SCAN": {"energy_mJ_per_m2": 1130, "expansion_along_the_normal_ang": 0.31, "volume_for_each_site_ang3": 13.47}, "perfect_crystal_r2SCAN": {"space_group": "Pm-3m (221)", "unstrained_cell_to_which_the_indices_refer": {"a_ang": 2.983, "b_ang": 2.983, "c_ang": 2.983, "alpha": 90.0, "beta": 90.0, "gamma": 90.0}, "bulk_modulus_at_fixed_shape_and_sites_GPa": 220}, "structures_r2SCAN": {"about": "The atoms are those nearest the guest, in Å from it, with z along the fault's normal.", "cell_ang": [[0.0, 8.438, 0.0], [-8.95, 0.0, 0.0], [-1.492, 0.0, 21.407]], "at_a_height_of_-0.91_ang": ["Ga 0.000 0.000 0.000", "Al -0.011 0.000 2.636", "Al 1.569 0.000 -2.121", "Al -1.580 0.000 -2.119", "Al 1.539 -2.208 -0.050", "Al 1.539 2.208 -0.050", "Al -1.551 -2.206 -0.051", "Al -1.551 2.206 -0.051", "Ru 2.846 0.000 0.229", "Ru -2.858 0.000 0.230", "Ru -0.005 -2.073 -1.994", "Ru -0.005 2.073 -1.994", "Ru 1.535 -2.124 2.406", "Ru 1.535 2.124 2.406", "Ru -1.545 -2.126 2.403", "Ru -1.545 2.126 2.403", "Al 3.002 0.000 2.667", "Al -3.013 0.000 2.668", "Ru -0.006 0.000 -4.119", "Ru 2.974 -2.108 -2.036", "Ru 2.974 2.108 -2.036", "Ru -2.985 -2.110 -2.037", "Ru -2.985 2.110 -2.037", "Ru -0.010 4.219 0.247"], "at_the_reference": ["Ga 0.000 0.000 0.000", "Al -1.556 -2.216 -0.028", "Al -1.556 2.216 -0.028", "Al 1.565 -2.215 -0.028", "Al 1.565 2.215 -0.028", "Al -1.556 0.000 -2.225", "Al 1.566 0.000 -2.224", "Al -1.563 0.000 2.227", "Al 1.572 0.000 2.225", "Ru 0.005 -2.041 2.019", "Ru 0.005 2.041 2.019", "Ru -2.883 0.000 -0.010", "Ru 2.896 0.000 -0.010", "Ru 0.005 -2.053 -2.075", "Ru 0.005 2.053 -2.075", "Ru -2.980 -2.109 2.080", "Ru -2.980 2.109 2.080", "Ru 2.989 -2.109 2.078", "Ru 2.989 2.109 2.078", "Ru 0.005 4.219 -0.011", "Ru 0.005 0.000 4.226", "Ru 0.005 0.000 -4.226", "Ru -2.980 -2.109 -2.136", "Ru -2.980 2.109 -2.136", "Ru 2.988 -2.109 -2.137", "Ru 2.988 2.109 -2.137"]}, "notes_on_the_results": {"doubts": ["r²SCAN gave the host's atoms moments of up to 0.39 μB, though it isn't a magnet, and magnetised the fault even without a guest. It tends to overstate metals' magnetism.", "This is the straight path's top. Without a guest, a path that relaxes sideways is 9% lower in r²SCAN."]}, "run_times": ["r²SCAN relaxation of the perfect crystal, in the DFT code (2 atoms): 15 s on 8 vCPUs (AMD EPYC).", "r²SCAN single points of the perfect crystal, in the DFT code (20 atoms): 61 s on 8 vCPUs (AMD EPYC).", "r²SCAN relaxations and single points along a slip, in the DFT code (20 atoms): 681 s on 16 vCPUs (AMD EPYC).", "a search of a guest's sites and forms on the learned potential PET-MAD (120 atoms): 37 s on 16 vCPUs (Intel Xeon).", "r²SCAN runs of the wide cell without a guest, in the DFT code, 2 runs (120 atoms): 302 to 501 s each on 16 vCPUs (Intel Xeon, Intel Xeon Platinum 8259CL).", "r²SCAN relaxation and single point of a guest at one site, in the DFT code, 5 runs (120 atoms): 3,678 to 5,521 s each on 32 vCPUs (AMD EPYC 9755).", "PBEsol search for the perfect crystal's volume, in the DFT code (2 atoms): 6 s on 8 vCPUs (AMD EPYC).", "PBEsol single points on r²SCAN's structures, in the DFT code, 4 runs (120 atoms): 25 to 27 s each on one H100.", "RPBE search for the perfect crystal's volume, in the DFT code (2 atoms): 9 s on 8 vCPUs (AMD EPYC).", "RPBE single points on r²SCAN's structures, in the DFT code, 4 runs (120 atoms): 27 to 31 s each on one H100."]}